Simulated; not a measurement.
{"formula": "Sc8PtCu2", "space_group": "C2/m", "property": "plasma frequency and Fermi velocity", "method": {"name": "r²SCAN", "program": "The DFT code and BoltzTraP2 26.3.1", "known_error": "In our tests on 28 metals, its plasma frequencies missed the measured ones by 13% in the median and were mostly too high, most of all in the magnets Fe and FeSn, at 1.7 and 2.6 times the measured."}, "notes": ["BoltzTraP2 interpolated the bands from 350 irreducible k-points. The sums over the Fermi surface are at 300 K, without spin–orbit coupling. The plasma frequency is Drude's, unscreened. All electrons are taken to have one mean free path λ, which isn't calculated. Correlations that make electrons heavier are left out.", "These are the figures of the magnetic order that is given, and can change much with that order.", "The remaining notes are on the crystal's structure and ground state.", "r²SCAN can give a metal moments that are too large, or that the real one lacks, and can choose the wrong order."], "caution": "The crystal's structure or ground state is in some doubt; see the notes after the results.", "values": {"plasma_frequency_eV": 1.37, "rms_fermi_velocity_1e5_m_per_s": 1.73, "resistivity_times_mean_free_path_1e-16_ohm_m2": 48.9, "lowest_plasma_frequency_eV": 1.23, "highest_plasma_frequency_eV": 1.52, "resistivity_times_mean_free_path_along_best_axis_1e-16_ohm_m2": 36.6, "resistivity_times_mean_free_path_along_worst_axis_1e-16_ohm_m2": 63.9}, "structure": {"cell": {"a": 15.925, "b": 4.735, "c": 6.305, "beta": 108.71}, "sites": [["Sc", "4i", 0.0932, 0, 0.4512], ["Sc", "4i", 0.1705, 0, 0.9766], ["Sc", "4i", 0.3036, 0, 0.6864], ["Sc", "4i", 0.4694, 0, 0.2177], ["Pt", "2a", 0, 0, 0], ["Cu", "4i", 0.3186, 0, 0.2934]], "relaxed_in": "r²SCAN", "starting_structure": "a guess, made by putting other elements into a known structure and scaling its cell"}, "ground_state": {"method": "r²SCAN", "program": "dft", "energy_above_hull_meV_per_atom": 16, "magnetic_order": "antiferromagnetic", "kind_of_order_is_decided_in_this_method": false}, "notes_on_the_results": {"notes": ["The plasma frequency is 1.52 eV along b, 1.35 at 22° from the normal to the ab plane and 1.23 at 4° from [10−1], with a root mean square of 1.37. On their own k-mesh, these sums have 0.49 states per eV and atom at the Fermi level.", "The resistivity times λ is 36.6 × 10⁻¹⁶ Ω m² along b, 54.3 at 24° from [101] and 63.9 at 25° from [10−1], with a harmonic mean of 48.9.", "The remaining notes are on the crystal's structure and ground state.", "The magnetic order is undecided, since the lowest states are too close to rank with confidence."]}, "run_times": {"this_property": ["r²SCAN single point with band energies, 5 runs (22 atoms, 216 k-points, spin-polarised): from 70 s (bands at 52 k-points) to 4.0 min (bands at 320 k-points) on 16 vCPUs (AMD EPYC), summing to 12 min.", "BoltzTraP2, band interpolation and Boltzmann transport, 3 runs (22 atoms): from 3 s (24 bands, 52 irreducible k-points) to 4 s (30 bands, 350 irreducible k-points) on 4 vCPUs (Intel Xeon), summing to 11 s.", "Together these used 3.2 vCPU-hours."]}}